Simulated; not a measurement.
{"material": "Pbam Bi₂Al₄O₉(010) on Pnma Sb₂Se₃(100)", "family": "junctions of semiconductors and insulators", "design": {"substrate": "Sb2Se3", "film": "Bi2Al4O9", "fit": 1}, "method": "One abrupt interface between two stoichiometric slabs in vacuum, at 0 K, with the film strained to the substrate. Indices are on the axes of each space group's standard setting. Each crystal was relaxed beforehand in r²SCAN+rVV10 in VASP. The learned potential PET-MAD ranked its faces and endings, and with D3 chose the arrangement, and but for magnetic metals and some other magnets set the film's thinning and inner displacements and each slab's far face, which DFT holds as they are. r²SCAN+rVV10 in our DFT code (PAW, 480 eV, dipole correction) relaxed up to 6 Å on each side of the interface, and the same atoms of each slab alone, for up to three pairs of endings. The values are those of the pair with the highest work of separation less the cost of its two cuts, which is the potential's less what the bare slabs gain in DFT. Band edges are those of the unstrained bulk crystals in HSE06, plus any spin–orbit shift from r²SCAN in VASP, lined up by the atoms' potentials in each slab's middle, and followed to the interface along any field there.", "check_against_measurements": {"summary": "The valence offsets were compared with published measurements on 103 pairs, whatever face was measured, and the conduction offsets on 40, many of them derived from measured gaps. They were 0.91 and 0.93 eV off (root mean square). Half of the valence offsets were within 0.38 eV, but 19 missed by over 1 eV, and the worst by 3.9 eV. Sorted afterwards, those with a face that is said to be made neutral by a partly filled plane, or with a warning of a field, did no better than predicting no change, and those with a gap of over 6 eV were about 1.2 eV off. The work and the dipole are unchecked. About a fifth of the library was added after this comparison: most of its magnets, ordered alloys and semimetals, every crystal of over 24 atoms, and those with Pr, Nd or a noble gas.", "properties": {"valence offset": {"bar": "missed, with a mean error in a change of 0.92 eV, against a bar of 0.35 and 1.76 for predicting no change", "least_change_taken_as_resolved": "0.95 eV"}, "conduction offset": {"bar": "missed, with a mean error in a change of 0.70 eV, against a bar of 0.35 and 1.42 for predicting no change", "least_change_taken_as_resolved": "0.95 eV"}}}, "warnings": ["Only those faces of Bi₂Al₄O₉ that have small cells were tried, so it may have one of lower energy.", "Nothing tests how far the two crystals would react in time, or whether this interface could be grown. Other faces, endings or oxygen contents can give very different values."], "substrate": {"formula": "Sb2Se3", "space_group": "Pnma", "lattice_lengths_A": [11.993, 3.991, 11.636], "face": "(100)", "cells_in_the_ending": 1, "outer_planes_before_relaxing": "Se, SbSe at 0.9 Å, SbSe at 2.0 Å, SbSe at 3.0 Å", "on_the_relaxed_bare_face": "each element's outermost atom lies at a depth of 0.0 Å for Se and 0.9 Å for Sb", "hse06_gap_eV": 1.34, "r2scan_rvv10_gap_without_spin_orbit_coupling_eV": 1.12, "spin_orbit_coupling_included": true, "bare_ionisation_energy_eV": 5.47, "bare_electron_affinity_eV": 4.13}, "film": {"formula": "Bi2Al4O9", "space_group": "Pbam", "lattice_lengths_A": [7.695, 8.102, 5.677], "face": "(010)", "cells_in_the_ending": 1, "outer_planes_before_relaxing": "Bi, O₂ at 0.3 Å, Al at 1.4 Å, O₂ at 2.1 Å", "on_the_relaxed_bare_face": "each element's outermost atom lies at a depth of 0.0 Å for Bi, 0.3 Å for O and 1.5 Å for Al", "note": "The lattice lengths are the unstrained crystal's, and the bare levels the strained film's.", "hse06_gap_eV": 3.86, "r2scan_rvv10_gap_without_spin_orbit_coupling_eV": 3.17, "spin_orbit_coupling_included": true, "bare_ionisation_energy_eV": 6.49, "bare_electron_affinity_eV": 2.63}, "fit": "2 cells of Bi₂Al₄O₉(010) on 2 of Sb₂Se₃(100), with [100] along [010], in 92.9 Å² and 230 atoms; the film is strained by +3.7% and +2.5% in the plane and −2.4% along its normal", "values": {"valence_offset_eV": -1.3, "conduction_offset_eV": 1.22, "work_of_separation_J_per_m2": 0.19, "shortest_distance_across_A": 3.02, "interface_dipole_eV": -0.29, "alignment": "straddling (type I), with the lower conduction edge in Sb₂Se₃ and the higher valence edge in Sb₂Se₃"}, "standard_errors": {}, "definitions": {"valence_offset_eV": "The film's valence edge less the substrate's.", "conduction_offset_eV": "The film's conduction edge less the substrate's.", "work_of_separation_J_per_m2": "The energy to part the interface into two relaxed slabs, with the film still strained.", "shortest_distance_across_A": "The shortest distance between an atom of the substrate and one of the film.", "interface_dipole_eV": "How far joining raises the film's levels against the substrate's, from where a common vacuum level puts them."}, "search": ["the learned potential PET-MAD, with D3's dispersion, relaxed 32 placings, and has a work of separation of 0.17 J/m² for this one", "Sb₂Se₃ ends, before relaxing and in one cell of its face, in Se, SbSe at 0.9 Å, SbSe at 2.0 Å, SbSe at 3.0 Å", "Bi₂Al₄O₉ ends, before relaxing and in one cell of its face, in Bi, O₂ at 0.3 Å, Al at 1.4 Å, O₂ at 2.1 Å"], "other_endings": [], "bonding": "shortest distance across 3.02 Å (O–Sb, the film's atom first); contacts within 1.17 times their covalent radii and 0.7 Å of both atoms' shortest: none", "structure": {"cell_A": [[7.983, 0.0, 0.0], [0.0, 11.636, 0.0], [0.0, 0.0, 60.48]], "symbols": "Se Sb Se Se Sb Sb Se Se Sb Se Se Sb Se Se Sb Sb Se Se Sb Se Se Sb Se Se Sb Sb Se Se Sb Se Se Sb Se Se Sb Sb Se Se Sb Se Se Sb Se Se Sb Sb Se Se Sb Se Se Sb Se Se Sb Sb Se Se Sb Se Se Sb Se Se Sb Sb Se Se Sb Se Se Sb Se Se Sb Sb Se Se Sb Se Bi O O Al O O Al Al O O O Al Bi O O O O Bi Al O O Al Al O O O Al Bi O O O O Bi Al O O Al Al O O O Al Bi O O O O Bi Al O O Al Al O O O Al Bi O O O O Bi Al O O Al Al O O O Al O O Bi Bi O O Al O O Al Al O O O Al Bi O O O O Bi Al O O Al Al O O O Al Bi O O O O Bi Al O O Al Al O O O Al Bi O O O O Bi Al O O Al Al O O O Al Bi O O O O Bi Al O O Al Al O O O Al O O Bi", "substrate_atoms": 80, "positions_from_the_learned_potential_A": [[0.99, 2.22, 7.12], [2.99, 0.53, 8.0], [2.99, 5.28, 7.94], [1.0, 10.08, 9.12], [0.99, 4.04, 9.19], [2.99, 7.88, 10.1], [2.99, 1.49, 10.38], [0.99, 6.42, 11.21], [0.99, 11.21, 11.45], [2.99, 9.39, 12.27], [1.0, 3.57, 13.23], [2.99, 5.38, 14.01], [2.99, 0.63, 14.22], [1.0, 7.3, 15.11], [1.0, 2.0, 15.39], [2.99, 9.64, 16.11], [2.99, 4.33, 16.39], [1.0, 11.0, 17.28], [1.0, 6.26, 17.49], [2.99, 8.07, 18.27], [1.0, 2.25, 19.23], [2.99, 0.44, 20.0], [2.99, 5.18, 20.22], [1.0, 10.15, 21.11], [1.0, 3.82, 21.39], [2.99, 7.81, 22.11], [2.99, 1.49, 22.39], [1.0, 6.45, 23.28], [1.0, 11.2, 23.49], [2.99, 9.39, 24.27], [1.03, 3.59, 25.22], [3.01, 5.4, 26.04], [3.02, 0.64, 26.24], [1.01, 7.3, 27.18], [1.02, 2.01, 27.35], [3.03, 9.81, 28.16], [3.05, 4.28, 28.38], [1.02, 11.1, 29.37], [0.99, 6.44, 29.65], [3.05, 8.03, 30.24], [4.99, 2.22, 7.12], [6.98, 0.53, 8.0], [6.98, 5.28, 7.94], [4.99, 10.08, 9.12], [4.98, 4.04, 9.19], [6.98, 7.88, 10.1], [6.98, 1.49, 10.38], [4.99, 6.42, 11.21], [4.98, 11.21, 11.45], [6.99, 9.39, 12.27], [4.99, 3.57, 13.23], [6.99, 5.38, 14.01], [6.99, 0.63, 14.22], [4.99, 7.3, 15.11], [4.99, 2.0, 15.39], [6.99, 9.64, 16.11], [6.99, 4.33, 16.39], [4.99, 11.0, 17.28], [4.99, 6.26, 17.49], [6.99, 8.07, 18.27], [4.99, 2.25, 19.23], [6.99, 0.44, 20.0], [6.99, 5.18, 20.22], [4.99, 10.15, 21.11], [4.99, 3.82, 21.39], [6.99, 7.81, 22.11], [6.99, 1.49, 22.39], [4.99, 6.45, 23.28], [4.99, 11.2, 23.49], [6.99, 9.39, 24.27], [5.02, 3.61, 25.2], [7.05, 5.43, 26.04], [7.02, 0.62, 26.25], [5.03, 7.33, 27.1], [5.02, 2.11, 27.36], [6.99, 9.75, 28.26], [7.01, 4.3, 28.38], [4.99, 11.06, 29.46], [5.04, 6.23, 29.41], [6.99, 8.08, 30.4], [6.29, 4.69, 53.36], [7.19, 6.46, 53.08], [7.48, 9.3, 52.23], [6.99, 7.67, 51.83], [5.19, 7.73, 51.51], [5.11, 4.85, 51.57], [4.31, 9.13, 50.65], [4.28, 6.3, 50.66], [7.95, 7.23, 50.43], [3.2, 4.79, 50.24], [3.07, 7.7, 50.29], [1.43, 7.6, 49.54], [7.03, 4.9, 49.56], [5.33, 6.26, 49.15], [5.35, 9.15, 49.15], [1.3, 9.09, 48.52], [1.39, 6.2, 48.43], [2.89, 4.7, 48.12], [5.56, 7.71, 48.09], [7.23, 7.67, 47.51], [7.25, 4.77, 47.4], [0.34, 6.29, 46.84], [0.34, 9.06, 46.84], [4.33, 7.67, 46.84], [1.42, 4.77, 46.28], [1.43, 7.68, 46.15], [3.12, 7.67, 45.57], [5.76, 4.76, 45.58], [7.3, 6.22, 45.2], [7.3, 9.13, 45.2], [3.3, 9.13, 44.53], [3.31, 6.23, 44.52], [1.76, 4.76, 44.14], [7.11, 7.67, 44.16], [5.42, 7.68, 43.58], [5.42, 4.77, 43.45], [4.33, 9.06, 42.88], [4.34, 6.29, 42.89], [0.34, 7.68, 42.89], [3.25, 4.77, 42.33], [3.25, 7.68, 42.2], [1.56, 7.68, 41.63], [6.9, 4.77, 41.63], [5.36, 6.23, 41.24], [5.36, 9.13, 41.24], [1.37, 9.12, 40.57], [1.37, 6.23, 40.58], [2.91, 4.78, 40.19], [5.55, 7.68, 40.2], [7.24, 7.68, 39.63], [7.25, 4.77, 39.49], [0.34, 6.29, 38.93], [0.34, 9.06, 38.94], [4.33, 7.67, 38.93], [1.41, 4.79, 38.34], [1.43, 7.67, 38.27], [3.1, 7.71, 37.68], [5.78, 4.72, 37.64], [7.28, 6.21, 37.33], [7.36, 9.09, 37.24], [3.31, 9.15, 36.62], [3.33, 6.27, 36.61], [1.63, 4.91, 36.19], [7.24, 7.61, 36.2], [5.59, 7.7, 35.47], [5.46, 4.79, 35.53], [4.34, 9.13, 35.12], [4.38, 6.31, 35.1], [0.69, 7.24, 35.26], [3.54, 4.85, 34.22], [3.46, 7.72, 34.24], [1.67, 7.66, 33.85], [1.19, 9.26, 33.36], [1.48, 6.41, 32.61], [2.43, 4.62, 32.42], [6.29, 10.51, 53.36], [7.19, 0.64, 53.08], [7.48, 3.48, 52.23], [6.99, 1.85, 51.83], [5.19, 1.91, 51.51], [5.11, 10.67, 51.57], [4.31, 3.31, 50.65], [4.28, 0.48, 50.66], [7.95, 1.41, 50.43], [3.2, 10.61, 50.24], [3.07, 1.88, 50.29], [1.43, 1.78, 49.54], [7.03, 10.72, 49.56], [5.33, 0.44, 49.15], [5.35, 3.33, 49.15], [1.3, 3.28, 48.52], [1.39, 0.38, 48.43], [2.89, 10.52, 48.12], [5.56, 1.89, 48.09], [7.23, 1.85, 47.51], [7.25, 10.58, 47.4], [0.34, 0.48, 46.84], [0.34, 3.24, 46.84], [4.33, 1.85, 46.84], [1.42, 10.59, 46.28], [1.43, 1.86, 46.15], [3.12, 1.86, 45.57], [5.76, 10.58, 45.58], [7.3, 0.41, 45.2], [7.3, 3.31, 45.2], [3.3, 3.31, 44.53], [3.31, 0.41, 44.52], [1.76, 10.58, 44.14], [7.11, 1.86, 44.16], [5.42, 1.86, 43.58], [5.42, 10.59, 43.45], [4.33, 3.24, 42.88], [4.34, 0.47, 42.89], [0.34, 1.86, 42.89], [3.25, 10.58, 42.33], [3.25, 1.86, 42.2], [1.56, 1.86, 41.63], [6.9, 10.59, 41.63], [5.36, 0.41, 41.24], [5.36, 3.31, 41.24], [1.37, 3.31, 40.57], [1.37, 0.41, 40.58], [2.91, 10.59, 40.19], [5.55, 1.86, 40.2], [7.24, 1.86, 39.63], [7.25, 10.58, 39.49], [0.34, 0.48, 38.93], [0.34, 3.24, 38.94], [4.33, 1.85, 38.93], [1.41, 10.61, 38.33], [1.43, 1.86, 38.27], [3.1, 1.9, 37.68], [5.78, 10.51, 37.64], [7.25, 0.39, 37.36], [7.35, 3.28, 37.26], [3.31, 3.34, 36.63], [3.33, 0.45, 36.63], [1.64, 10.73, 36.18], [7.22, 1.79, 36.25], [5.59, 1.88, 35.49], [5.47, 10.61, 35.52], [4.36, 3.31, 35.14], [4.38, 0.48, 35.12], [0.71, 1.43, 35.38], [3.48, 10.67, 34.28], [3.46, 1.91, 34.26], [1.65, 1.85, 33.96], [1.18, 3.49, 33.55], [1.39, 0.65, 32.74], [2.41, 10.58, 32.39]], "relaxed_positions_A": [[0.99, 2.22, 7.12], [2.99, 0.53, 8.0], [2.99, 5.28, 7.94], [1.0, 10.08, 9.12], [0.99, 4.04, 9.19], [2.99, 7.88, 10.1], [2.99, 1.49, 10.38], [0.99, 6.42, 11.21], [0.99, 11.21, 11.45], [2.99, 9.39, 12.27], [1.0, 3.57, 13.23], [2.99, 5.38, 14.01], [2.99, 0.63, 14.22], [1.0, 7.3, 15.11], [1.0, 2.0, 15.39], [2.99, 9.64, 16.11], [2.99, 4.33, 16.39], [1.0, 11.0, 17.28], [1.0, 6.26, 17.49], [2.99, 8.07, 18.27], [1.0, 2.25, 19.23], [2.99, 0.44, 20.0], [2.99, 5.18, 20.22], [1.0, 10.15, 21.11], [1.0, 3.82, 21.39], [2.99, 7.81, 22.11], [2.99, 1.49, 22.39], [1.0, 6.45, 23.28], [1.0, 11.2, 23.49], [2.99, 9.39, 24.27], [1.03, 3.57, 25.21], [3.01, 5.38, 26.03], [3.02, 0.62, 26.24], [1.01, 7.3, 27.16], [1.02, 2.01, 27.35], [3.03, 9.82, 28.15], [3.04, 4.29, 28.38], [1.02, 11.08, 29.38], [0.99, 6.46, 29.63], [3.06, 8.04, 30.24], [4.99, 2.22, 7.12], [6.98, 0.53, 8.0], [6.98, 5.28, 7.94], [4.99, 10.08, 9.12], [4.98, 4.04, 9.19], [6.98, 7.88, 10.1], [6.98, 1.49, 10.38], [4.99, 6.42, 11.21], [4.98, 11.21, 11.45], [6.99, 9.39, 12.27], [4.99, 3.57, 13.23], [6.99, 5.38, 14.01], [6.99, 0.63, 14.22], [4.99, 7.3, 15.11], [4.99, 2.0, 15.39], [6.99, 9.64, 16.11], [6.99, 4.33, 16.39], [4.99, 11.0, 17.28], [4.99, 6.26, 17.49], [6.99, 8.07, 18.27], [4.99, 2.25, 19.23], [6.99, 0.44, 20.0], [6.99, 5.18, 20.22], [4.99, 10.15, 21.11], [4.99, 3.82, 21.39], [6.99, 7.81, 22.11], [6.99, 1.49, 22.39], [4.99, 6.45, 23.28], [4.99, 11.2, 23.49], [6.99, 9.39, 24.27], [5.01, 3.58, 25.2], [7.05, 5.44, 26.03], [7.01, 0.61, 26.24], [5.04, 7.3, 27.1], [5.02, 2.1, 27.37], [6.98, 9.76, 28.24], [7.0, 4.3, 28.36], [5.0, 11.06, 29.46], [5.04, 6.23, 29.42], [6.99, 8.1, 30.38], [6.28, 4.69, 53.35], [7.19, 6.47, 53.07], [7.48, 9.3, 52.23], [6.99, 7.67, 51.83], [5.19, 7.73, 51.51], [5.11, 4.85, 51.57], [4.3, 9.13, 50.64], [4.27, 6.3, 50.66], [7.95, 7.23, 50.42], [3.19, 4.79, 50.24], [3.06, 7.7, 50.28], [1.43, 7.61, 49.54], [7.03, 4.91, 49.56], [5.33, 6.27, 49.15], [5.35, 9.15, 49.15], [1.3, 9.1, 48.52], [1.38, 6.2, 48.43], [2.89, 4.71, 48.11], [5.56, 7.72, 48.09], [7.23, 7.67, 47.51], [7.24, 4.77, 47.39], [0.34, 6.3, 46.84], [0.34, 9.06, 46.84], [4.33, 7.68, 46.84], [1.41, 4.77, 46.28], [1.43, 7.68, 46.15], [3.12, 7.68, 45.57], [5.75, 4.76, 45.58], [7.3, 6.23, 45.2], [7.3, 9.13, 45.19], [3.3, 9.13, 44.53], [3.31, 6.23, 44.52], [1.76, 4.77, 44.14], [7.11, 7.68, 44.15], [5.42, 7.68, 43.58], [5.42, 4.77, 43.44], [4.33, 9.07, 42.88], [4.34, 6.29, 42.88], [0.34, 7.68, 42.89], [3.25, 4.77, 42.32], [3.24, 7.68, 42.2], [1.55, 7.68, 41.62], [6.9, 4.77, 41.62], [5.36, 6.23, 41.23], [5.35, 9.13, 41.24], [1.37, 9.13, 40.57], [1.37, 6.23, 40.58], [2.91, 4.78, 40.19], [5.54, 7.69, 40.19], [7.23, 7.68, 39.63], [7.24, 4.77, 39.49], [0.34, 6.3, 38.93], [0.34, 9.06, 38.93], [4.33, 7.68, 38.93], [1.42, 4.79, 38.33], [1.43, 7.68, 38.26], [3.1, 7.71, 37.68], [5.78, 4.73, 37.64], [7.28, 6.21, 37.32], [7.36, 9.09, 37.24], [3.31, 9.15, 36.62], [3.32, 6.27, 36.61], [1.64, 4.9, 36.2], [7.24, 7.62, 36.2], [5.58, 7.7, 35.47], [5.46, 4.79, 35.51], [4.34, 9.13, 35.11], [4.38, 6.31, 35.1], [0.69, 7.28, 35.26], [3.53, 4.85, 34.21], [3.46, 7.72, 34.23], [1.67, 7.67, 33.84], [1.2, 9.27, 33.32], [1.46, 6.41, 32.62], [2.43, 4.63, 32.42], [6.28, 10.51, 53.35], [7.19, 0.65, 53.07], [7.48, 3.49, 52.23], [6.99, 1.85, 51.83], [5.19, 1.91, 51.51], [5.11, 10.67, 51.57], [4.3, 3.32, 50.64], [4.27, 0.49, 50.66], [7.95, 1.41, 50.42], [3.19, 10.61, 50.24], [3.06, 1.88, 50.28], [1.43, 1.79, 49.54], [7.03, 10.73, 49.56], [5.33, 0.45, 49.15], [5.35, 3.34, 49.15], [1.3, 3.28, 48.52], [1.38, 0.38, 48.43], [2.89, 10.52, 48.11], [5.56, 1.9, 48.09], [7.23, 1.85, 47.51], [7.24, 10.59, 47.39], [0.34, 0.48, 46.84], [0.34, 3.24, 46.84], [4.33, 1.86, 46.84], [1.41, 10.59, 46.28], [1.43, 1.86, 46.15], [3.12, 1.86, 45.57], [5.75, 10.58, 45.58], [7.3, 0.41, 45.2], [7.3, 3.32, 45.19], [3.3, 3.31, 44.53], [3.31, 0.41, 44.52], [1.76, 10.59, 44.14], [7.11, 1.86, 44.15], [5.42, 1.86, 43.58], [5.42, 10.59, 43.44], [4.33, 3.25, 42.88], [4.34, 0.48, 42.88], [0.34, 1.86, 42.89], [3.25, 10.59, 42.32], [3.24, 1.86, 42.2], [1.55, 1.86, 41.62], [6.9, 10.59, 41.62], [5.36, 0.41, 41.23], [5.35, 3.31, 41.24], [1.37, 3.31, 40.57], [1.37, 0.41, 40.58], [2.91, 10.6, 40.19], [5.54, 1.87, 40.19], [7.23, 1.87, 39.63], [7.24, 10.59, 39.49], [0.34, 0.48, 38.93], [0.34, 3.24, 38.93], [4.33, 1.86, 38.93], [1.42, 10.61, 38.33], [1.43, 1.86, 38.27], [3.1, 1.9, 37.68], [5.78, 10.51, 37.63], [7.25, 0.39, 37.35], [7.34, 3.29, 37.26], [3.3, 3.34, 36.62], [3.33, 0.45, 36.63], [1.65, 10.72, 36.18], [7.22, 1.79, 36.25], [5.59, 1.88, 35.49], [5.47, 10.61, 35.51], [4.36, 3.31, 35.13], [4.38, 0.48, 35.12], [0.71, 1.46, 35.37], [3.47, 10.67, 34.28], [3.46, 1.92, 34.25], [1.65, 1.86, 33.95], [1.17, 3.49, 33.52], [1.39, 0.65, 32.73], [2.43, 10.59, 32.38]], "largest_force_eV_per_A": 0.032}, "run_times": ["structure search with the learned potential PET-MAD and D3 (230 atoms): 813 s on 16 vCPUs (AMD EPYC).", "r²SCAN+rVV10 potentials and edges of a bulk crystal in our DFT code, 2 runs (20 to 30 atoms): 7 to 27 s each on 16 vCPUs (AMD EPYC).", "HSE06 band edges of a bulk crystal in our DFT code (20 atoms): 43 s on 16 vCPUs (AMD EPYC).", "HSE06 band edges of a bulk crystal in our DFT code (30 atoms): 16 s on 60 vCPUs (AMD EPYC).", "r²SCAN+rVV10 relaxation of a slab in our DFT code, 3 runs (80 to 230 atoms): 184 to 778 s each on 16 vCPUs (Intel Xeon).", "r²SCAN+rVV10 single point of a slab in our DFT code, 3 runs (80 to 230 atoms): 86 to 805 s each on 16 vCPUs (Intel Xeon)."]}